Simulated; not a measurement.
{"reaction": "TaF5 + N2H4 → Ta(NH2NH)F4 + HF", "what": "Protolysis in the gas: the NH2NH of N2H4 takes the place of F on Ta, and that leaves with its H.", "about": "One reaction of two uncharged molecules in the gas. The first is a precursor for atomic layer or chemical vapour deposition, a fragment of one or the product of its earlier exchanges, and the other a co-reactant, etchant, by-product or radical that it may meet. Such reactions run where doses overlap, and are only analogues of those on a surface. The reaction was listed by rule, so the same pair may react faster in another way, and its molecules may never have been made. Each is taken as a monomer, though some, such as BH3 and many of Al's, dimerise. Formulas show which atoms are joined, and no multiple bonds.", "method": {"program": "PySCF 2.15.1, in Gaussian basis sets with density fitting. Elements beyond Kr have scalar-relativistic core potentials, and lighter ones no relativity.", "search": "The learned potential OrbMol-v2 searched each molecule's shapes, conformers and spins. It sought the path from random guesses with the bonds half made, and by drawing the free molecules together, and followed each saddle down on both sides. Isomers of one complex are taken to interconvert freely.", "structures": "The lowest few forms of each molecule and the lowest path's saddles were relaxed in ωB97X-D3(BJ), in def2-TZVP with def2-SVP on C and H. So were that path's intermediates, and the reactants' complex and the deepest one where the potential binds them by over 34 kJ/mol, in one whole spin. That functional also gave the harmonic vibrations (by finite differences), the dipoles, the Mayer bond orders and the Hirshfeld charges, whose free atoms are spherical, spin-restricted Hartree–Fock ones.", "energies": "Single points on those structures in def2-TZVPD, with no counterpoise correction. ωB97M-V is the main method, and each molecule has the spin that is lowest in it. Open shells are unrestricted, and so is a singlet saddle, pair's complex or molecule with a partly filled d shell, where ωB97X-D3(BJ) finds that lower. Those states were tested for stability only in that functional, from which the others start. The d⁰ molecules of Cr, Ru and Os were tested too, unless a doubt says otherwise, but are taken as open shells only where all four functionals prefer that by 8 kJ/mol or more, since exact exchange favours it. Other singlet molecules are restricted and untested. r²SCAN has no exact exchange, and usually puts barriers too low. Spin–orbit coupling is left out, but for the levels of free O, OH and halogen atoms, which are from separate first-order PBE0 runs in our DFT code.", "CCSD(T)": "On restricted Hartree–Fock orbitals with a frozen core, in def2-TZVPP, plus MP2's change on going to def2-QZVPP. It isn't extrapolated to a complete basis. Transition metals' outer s and p shells, and the d shells of Ga to Br and In to I, are correlated in these valence bases with no counterpoise correction, which overbinds their saddles and complexes (by up to 26 kJ/mol, or 39%, in a few tests in MP2).", "thermal_terms": "Ideal gases at 1 bar, of rigid rotors with unscaled harmonic vibrations, each in one conformer. The entropy of modes under about 100 cm⁻¹ is damped by Grimme's formula. All the methods share these terms.", "rates": "Transition-state theory from the free reactants over each saddle, with Eckart's tunnelling. That is in series with their meeting, as hard spheres 5 Å across, and with the products' parting, by detailed balance with such a meeting (or for a single product, with its falling apart at kT/h). They're forward rates, in the limit of high pressure, with any complex in a steady state. An error of 10 kJ/mol changes one eightfold at 300 °C. The shared entropies' error can be tenfold too, and isn't in the spread."}, "known_errors": ["Against measurements on small molecules, ωB97M-V missed three of our five marks. Its reaction enthalpies are off by 7 kJ/mol on average (8%) in 27 cases with no transition metal, which passed, and by 20 (24%) in 14 with one, which missed. Its 16 rates of abstraction are off threefold on average, which passed. Its 12 other rates are off twentyfold, and their changes between like cases by 106%, which missed. The worst are its only two of transition metals: Ti(NMe2)4 with NH3 is ten million times too slow, for no known reason, and Fe(CO)4 with H2, which changes spin, 20,000 times too fast. Its 20 activation energies are off by 7 kJ/mol (42%), which missed. In that order CCSD(T), which lacks that Ti case, is off by 6%, 16%, elevenfold, eightfold and 21%. Four more cases have no calculated rate. Nearly all the rates are of silanes and germanes, and none is of Mo, W, Ru, Rh or Ir, nor of an exchange between centres, a silylation, an addition to an oxo or a transfer of O.", "In 47 random cases with a rate, most of them small, a separate search from other random starts gave one over ten times higher in 1 (2%), by 300,000 times, and over ten times lower in 2.", "DFT refines only the potential's lowest saddle for a stage, unless that fails. "], "molecules": {"TaF5": {"spin": "singlet", "reacting_bonds": ["Ta–F 1.85 Å, order 1.07"], "charges_e": ["Ta +1.04"], "dipole_D": 0.01, "symmetry_number": 6}, "N2H4": {"spin": "singlet", "reacting_bonds": ["H–N 1.02 Å, order 0.99"], "dipole_D": 2.04, "symmetry_number": 2}, "Ta(NH2NH)F4": {"spin": "singlet", "reacting_bonds": ["Ta–N 1.98 Å, order 1.03; summed over that group's 2 donor atoms, 1.48"], "charges_e": ["Ta +0.88"], "dipole_D": 6.5, "symmetry_number": 1}, "HF": {"spin": "singlet", "reacting_bonds": ["H–F 0.93 Å, order 0.97"], "dipole_D": 1.9, "symmetry_number": 1}}, "reaction_enthalpy_at_298_K_kJ_mol": {"ωB97M-V": 29.1, "PW6B95-D3(BJ)": 22.0, "PBE0-D3(BJ)": 23.2, "r²SCAN-D4": 31.0, "CCSD(T)": 21.3, "range": "9.7 kJ/mol, 38% of their mean size", "signs": "agree"}, "of_which_zero_point_kJ_mol": -5.7, "reaction_entropy_at_298_K_J_mol_K": -25.7, "ωB97M-V_reaction_free_energy_at_1_bar_kJ_mol": {"100 °C": 38.6, "200 °C": 40.8, "300 °C": 42.7, "400 °C": 44.4}, "paths": [{"whole_spin": "singlet", "tries": 256, "path": "The lowest found. A lower one may exist.", "stages": [{"saddle_between": "the reactants' complex and the products' complex, by descents in DFT", "imaginary_mode_cm-1": "644i", "enthalpy_over_the_free_reactants_at_298_K_kJ_mol": {"ωB97M-V": 13.0, "PW6B95-D3(BJ)": 12.5, "PBE0-D3(BJ)": 8.8, "r²SCAN-D4": 1.1, "CCSD(T)": 12.1, "range": "11.9 kJ/mol, 125% of their mean size", "signs": "too near zero to tell"}, "of_which_zero_point_kJ_mol": -4.7, "entropy_at_298_K_J_mol_K": -170.2, "parting": ["Ta–F 2.21 Å, order 0.42", "H–N 1.31 Å, order 0.38"], "forming": ["Ta–N 2.17 Å, order 0.68; summed over that group's 2 donor atoms, 1.12", "H–F 1.13 Å, order 0.52"], "charge_on_the_first_reactants_atoms_e": -0.3, "structure_Å": "Ta 0.00 0.00 0.00; F 1.77 0.42 0.39; F 0.49 1.17 -1.81; F 0.32 -1.37 -1.27; F -0.73 1.37 1.08; F -0.14 -1.22 1.41; N -1.67 0.58 -1.26; H -0.59 0.87 -1.95; H -2.21 1.38 -0.96; N -2.09 -0.62 -0.62; H -2.24 -1.37 -1.28; H -2.92 -0.47 -0.05"}], "lowest_complexes_found": [{"what": "the reactants' complex", "enthalpy_over_the_free_reactants_at_298_K_kJ_mol": {"ωB97M-V": -137.8, "PW6B95-D3(BJ)": -131.9, "PBE0-D3(BJ)": -131.3, "r²SCAN-D4": -136.6, "range": "6.5 kJ/mol, 5% of their mean size", "signs": "agree"}, "entropy_at_298_K_J_mol_K": -155.2, "parting": ["Ta–F 1.90 Å, order 0.97", "H–N 1.02 Å, order 0.98"], "forming": ["Ta–N 2.30 Å, order 0.48; summed over that group's 2 donor atoms, 0.51", "H–F 2.38 Å, order 0.00"], "charge_on_the_first_reactants_atoms_e": -0.29}]}], "rates": {"°C": [100, 200, 300, 400], "log10_rate_constant_cm3_per_molecule_and_s": {"ωB97M-V": [-17.1, -16.5, -16.1, -15.8], "PW6B95-D3(BJ)": [-17.0, -16.5, -16.1, -15.7], "PBE0-D3(BJ)": [-16.5, -16.1, -15.7, -15.4], "r²SCAN-D4": [-15.6, -15.2, -15.0, -14.8], "CCSD(T)": [-17.0, -16.4, -16.0, -15.7], "range": [1.5, 1.3, 1.1, 1.0]}, "ωB97M-V_log10_chance_per_collision": [-7.7, -7.2, -6.8, -6.5], "ωB97M-V_limited_at_300_°C_by": "a saddle", "ωB97M-V_tunnelling_factor_at_the_highest_saddle": [1.0, 1.0, 1.0, 1.0]}, "doubts": ["Some of these results are doubtful; see the notes after them."], "notes_on_the_results": {"doubts": ["At 100 °C and 1 bar a complex's free energy in ωB97M-V is 80 kJ/mol under both the free reactants' and the products'. So once collisions have cooled it the pair can be held there, and the products may come far more slowly than this rate, which counts only free reactants."]}, "run_times": ["search over shapes, conformers and spins, with the learned potential OrbMol-v2, 4 runs (2 to 10 atoms): 12 to 43 s each on 4 vCPUs (AMD EPYC).", "ωB97X-D3(BJ) relaxations and vibrations, and single points in four functionals, in PySCF, 2 runs (6 to 10 atoms): 149 to 677 s each on 8 vCPUs (AMD EPYC).", "ωB97X-D3(BJ) relaxations and vibrations, and single points in four functionals, in PySCF, 2 runs (2 to 6 atoms): 10 to 35 s each on 4 vCPUs (AMD EPYC).", "search for a reaction's path, with the learned potential OrbMol-v2, 2 runs (12 atoms): 184 to 833 s each on 16 vCPUs (AMD EPYC, Intel Xeon).", "ωB97X-D3(BJ) saddle search and vibrations, and single points in four functionals, in PySCF (12 atoms): 2,039 s on 8 vCPUs (AMD EPYC).", "ωB97X-D3(BJ) relaxation of a complex, its vibrations, and single points in four functionals, in PySCF (12 atoms): 1,001 s on 8 vCPUs (Intel Xeon).", "CCSD(T) in a triple-zeta basis, and MP2 in that and a quadruple-zeta one, in PySCF, 2 runs (10 to 12 atoms): 968 to 2,818 s each on 16 vCPUs (AMD EPYC, Intel Xeon).", "CCSD(T) in a triple-zeta basis, and MP2 in that and a quadruple-zeta one, in PySCF (6 atoms): 641 s on 8 vCPUs (AMD EPYC).", "CCSD(T) in a triple-zeta basis, and MP2 in that and a quadruple-zeta one, in PySCF, 2 runs (2 to 6 atoms): 4 to 22 s each on 4 vCPUs (AMD EPYC)."]}